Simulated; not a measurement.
{"formula": "MnSc7Cl12", "space_group": "R-3", "property": "magnetic ground state among collinear orders", "method": {"name": "r²SCAN", "program": "dft", "known_error": "On oxides and halides that come out as metals without a U in our tests, it told rightly whether a magnet has a net moment or is an antiferromagnet in 25 of 44, and gave moments to 32 of 38 that have no magnetic order. Its competing phases and elements may have used any of our builds. Put on one zero, their energies agreed within 0.13 meV per atom in nine of ten, but about one magnetic run in fifty ended in another state."}, "notes": ["The moments are spins alone, and a site's is that within a sphere whose radius is about 0.4 of its atom's shortest bond.", "A label such as Sc1 counts that element's sites, in the structure's order.", "Without a U, r²SCAN can turn an insulating oxide or halide with moments into a metal.", "r²SCAN can give a metal moments that are too large, or that the real one lacks, and can choose the wrong order."], "caution": "Some of these results are doubtful; see the notes after them.", "values": {"magnetic_order": "ferrimagnetic", "kind_of_order_is_decided_in_this_method": true, "net_moment_μB_per_formula_unit": 2.0, "magnetisation_T": 0.05, "site_moments_μB": {"Mn": -0.42, "Sc1": -0.18, "Sc2": 0.19}, "spin_polarisation_at_fermi_level_percent": -100, "whole_band_gap_of_the_insulating_spin_eV": 0.63, "list_of_orders": [{"order": "the ground state's order (spins opposed in all of the Mn–Sc2 pairs at 2.39 Å, all of the Sc1–Sc2 pairs at 3.83 Å and none of the Mn–Sc1 pairs at 4.60 Å)", "energy_meV_per_magnetic_atom": 0}, {"order": "Mn opposed to Sc (spins opposed in all of the Mn–Sc2 pairs at 2.39 Å, none of the Sc1–Sc2 pairs at 3.83 Å and all of the Mn–Sc1 pairs at 4.60 Å)", "energy_meV_per_magnetic_atom": 17.0}, {"order": "spins opposed in all of the Mn–Sc2 pairs at 2.39 Å (0.2 μB on only 6/7 of the Sc)", "energy_meV_per_magnetic_atom": 17.5}]}, "structure": {"cell": {"a": 13.29, "c": 9.207}, "sites": [["Mn", "3a", 0, 0, 0], ["Sc", "3b", 0, 0, 0.5], ["Sc", "18f", 0.0439, 0.1664, 0.8552], ["Cl", "18f", 0.0226, 0.5855, 0.6577], ["Cl", "18f", 0.0471, 0.1702, 0.3365]], "relaxed_in": "r²SCAN", "starting_structure": "a guess, made by putting other elements into another crystal's structure, and relaxing or resizing it with learned potentials"}, "ground_state": {"method": "r²SCAN", "program": "dft", "energy_above_hull_meV_per_atom": 30}, "notes_on_the_results": {"notes": ["By their coarse meshes of k-points, the list's energies can be several meV off.", "The polarisation is averaged over about 0.1 eV, and is negative since it favours the minority spin.", "The pairs that Cl bridges at over 140° are Sc–Cl–Sc at 5.39 Å (176°), all parallel. The largest moments, on Mn, are outweighed by an opposed spin that is spread over the other atoms and between them.", "This is the lowest state found from 35 collinear starts. The list's distances and energies, per Mn, are from rougher runs with fewer k-points, on the structure relaxed from parallel spins. Some spins of a parallel start turned over by themselves, so there is no relaxed parallel state to compare with. One of the rougher runs did end with its spins parallel (2.3 μB on Mn and no moment on Sc), at +698 on the list's scale. The list leaves out further states, from +321 up.", "It is a half-metal, with its gap in the majority spin."]}}